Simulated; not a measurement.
{"reaction": "MoO2Br2 + Si2Cl6 → MoO2(SiCl3)Br + SiBrCl3", "what": "Silylation in the gas: Br on Mo changes places with SiCl3 on the Si of Si2Cl6.", "about": "One reaction of two uncharged molecules in the gas. The first is a precursor for atomic layer or chemical vapour deposition, a fragment of one or the product of its earlier exchanges, and the other a co-reactant, etchant, by-product or radical that it may meet. Such reactions run where doses overlap, and are only analogues of those on a surface. The reaction was listed by rule, so the same pair may react faster in another way, and its molecules may never have been made. Each is taken as a monomer, though some, such as BH3 and many of Al's, dimerise. Formulas show which atoms are joined, and no multiple bonds.", "method": {"program": "PySCF 2.15.1, in Gaussian basis sets with density fitting. Elements beyond Kr have scalar-relativistic core potentials, and lighter ones no relativity.", "search": "The learned potential OrbMol-v2 searched each molecule's shapes, conformers and spins. It sought the path from random guesses with the bonds half made, and by drawing the free molecules together, and followed each saddle down on both sides. Isomers of one complex are taken to interconvert freely.", "structures": "The lowest few forms of each molecule and the lowest path's saddles were relaxed in ωB97X-D3(BJ), in def2-TZVP with def2-SVP on C and H. So were that path's intermediates, and the reactants' complex and the deepest one where the potential binds them by over 34 kJ/mol, in one whole spin. That functional also gave the harmonic vibrations (by finite differences), the dipoles, the Mayer bond orders and the Hirshfeld charges, whose free atoms are spherical, spin-restricted Hartree–Fock ones.", "energies": "Single points on those structures in def2-TZVPD, with no counterpoise correction. ωB97M-V is the main method, and each molecule has the spin that is lowest in it. Open shells are unrestricted, and so is a singlet saddle, pair's complex or molecule with a partly filled d shell, where ωB97X-D3(BJ) finds that lower. Those states were tested for stability only in that functional, from which the others start. The d⁰ molecules of Cr, Ru and Os were tested too, unless a doubt says otherwise, but are taken as open shells only where all four functionals prefer that by 8 kJ/mol or more, since exact exchange favours it. Other singlet molecules are restricted and untested. r²SCAN has no exact exchange, and usually puts barriers too low. Spin–orbit coupling is left out, but for the levels of free O, OH and halogen atoms, which are from separate first-order PBE0 runs in our DFT code.", "CCSD(T)": "On restricted Hartree–Fock orbitals with a frozen core, in def2-TZVPP, plus MP2's change on going to def2-QZVPP. It isn't extrapolated to a complete basis. Transition metals' outer s and p shells, and the d shells of Ga to Br and In to I, are correlated in these valence bases with no counterpoise correction, which overbinds their saddles and complexes (by up to 26 kJ/mol, or 39%, in a few tests in MP2).", "thermal_terms": "Ideal gases at 1 bar, of rigid rotors with unscaled harmonic vibrations, each in one conformer. The entropy of modes under about 100 cm⁻¹ is damped by Grimme's formula. All the methods share these terms.", "rates": "Transition-state theory from the free reactants over each saddle, with Eckart's tunnelling. That is in series with their meeting, as hard spheres 5 Å across, and with the products' parting, by detailed balance with such a meeting (or for a single product, with its falling apart at kT/h). They're forward rates, in the limit of high pressure, with any complex in a steady state. An error of 10 kJ/mol changes one eightfold at 300 °C. The shared entropies' error can be tenfold too, and isn't in the spread."}, "known_errors": ["Against measurements on small molecules, ωB97M-V missed three of our five marks. Its reaction enthalpies are off by 7 kJ/mol on average (8%) in 27 cases with no transition metal, which passed, and by 20 (24%) in 14 with one, which missed. Its 16 rates of abstraction are off threefold on average, which passed. Its 12 other rates are off twentyfold, and their changes between like cases by 106%, which missed. The worst are its only two of transition metals: Ti(NMe2)4 with NH3 is ten million times too slow, for no known reason, and Fe(CO)4 with H2, which changes spin, 20,000 times too fast. Its 20 activation energies are off by 7 kJ/mol (42%), which missed. In that order CCSD(T), which lacks that Ti case, is off by 6%, 16%, elevenfold, eightfold and 21%. Four more cases have no calculated rate. Nearly all the rates are of silanes and germanes, and none is of Mo, W, Ru, Rh or Ir, nor of an exchange between centres, a silylation, an addition to an oxo or a transfer of O.", "In 47 random cases with a rate, most of them small, a separate search from other random starts gave one over ten times higher in 1 (2%), by 300,000 times, and over ten times lower in 2.", "DFT refines only the potential's lowest saddle for a stage, unless that fails. "], "molecules": {"MoO2Br2": {"spin": "singlet", "reacting_bonds": ["Mo–Br 2.38 Å, order 1.03"], "charges_e": ["Mo +0.83"], "dipole_D": 1.25, "symmetry_number": 2}, "Si2Cl6": {"spin": "singlet", "reacting_bonds": ["Si–Si 2.31 Å, order 0.90"], "charges_e": ["Si +0.24"], "dipole_D": 0.0, "symmetry_number": 6}, "MoO2(SiCl3)Br": {"spin": "singlet", "reacting_bonds": ["Mo–Si 2.53 Å, order 0.89"], "charges_e": ["Mo +0.74"], "dipole_D": 1.32, "symmetry_number": 1}, "SiBrCl3": {"spin": "singlet", "reacting_bonds": ["Si–Br 2.18 Å, order 1.25"], "charges_e": ["Si +0.32"], "dipole_D": 0.09, "symmetry_number": 3}}, "reaction_enthalpy_at_298_K_kJ_mol": {"ωB97M-V": 28.9, "PW6B95-D3(BJ)": 38.2, "PBE0-D3(BJ)": 41.2, "r²SCAN-D4": 48.4, "CCSD(T)": 37.3, "range": "19.5 kJ/mol, 50% of their mean size", "signs": "agree"}, "of_which_zero_point_kJ_mol": -0.9, "reaction_entropy_at_298_K_J_mol_K": 15.7, "ωB97M-V_reaction_free_energy_at_1_bar_kJ_mol": {"100 °C": 23.1, "200 °C": 21.6, "300 °C": 20.1, "400 °C": 18.6}, "paths": [{"whole_spin": "singlet", "tries": 216, "path": "The lowest found. A lower one may exist.", "stages": [{"saddle_between": "the reactants' complex and the products' complex, by descents in DFT", "imaginary_mode_cm-1": "116i", "enthalpy_over_the_free_reactants_at_298_K_kJ_mol": {"ωB97M-V": 227.7, "PW6B95-D3(BJ)": 201.6, "PBE0-D3(BJ)": 216.0, "r²SCAN-D4": 228.6, "range": "27.0 kJ/mol, 12% of their mean size", "signs": "agree"}, "of_which_zero_point_kJ_mol": 1.9, "entropy_at_298_K_J_mol_K": -201.1, "parting": ["Mo–Br 2.64 Å, order 0.62", "Si–Si 2.64 Å, order 0.54"], "forming": ["Mo–Si 2.84 Å, order 0.35", "Si–Br 2.50 Å, order 0.62"], "other_bonds_between_the_two": ["Mo–Si 3.10 Å, order 0.22", "Mo–Cl 2.78 Å, order 0.32"], "charge_on_the_first_reactants_atoms_e": -0.02, "structure_Å": "Mo 0.00 0.00 0.00; Br -0.78 2.08 -0.88; Br -1.07 -1.35 -2.00; O 1.54 -0.16 -0.57; O 0.22 0.25 1.63; Cl -0.99 -4.54 -1.42; Si 0.11 -3.04 -0.59; Cl 1.84 -2.86 -1.64; Cl 0.86 -3.99 1.12; Si -1.36 -2.08 1.37; Cl -0.76 -1.99 3.29; Cl -2.58 -0.44 0.96; Cl -2.66 -3.63 1.23"}]}], "rates": {"°C": [100, 200, 300, 400], "log10_rate_constant_cm3_per_molecule_and_s": {"ωB97M-V": [-48.8, -41.9, -37.4, -34.1], "PW6B95-D3(BJ)": [-45.2, -39.0, -35.0, -32.1], "PBE0-D3(BJ)": [-47.2, -40.6, -36.3, -33.2], "r²SCAN-D4": [-48.9, -42.0, -37.4, -34.2], "range": [3.7, 3.0, 2.4, 2.1]}, "ωB97M-V_log10_chance_per_collision": [-39.1, -32.2, -27.7, -24.5], "ωB97M-V_limited_at_300_°C_by": "a saddle", "ωB97M-V_tunnelling_factor_at_the_highest_saddle": [1.0, 1.0, 1.0, 1.0]}, "doubts": ["Some of these results are doubtful; see the notes after them."], "notes_on_the_results": {"doubts": ["In ωB97X-D3(BJ) MoO2(SiCl3)Br has a singlet form at least 41 kJ/mol lower, in which a new Si–O bond has formed, so it may not last."]}, "run_times": ["search over shapes, conformers and spins, with the learned potential OrbMol-v2, 4 runs (5 to 8 atoms): 14 to 23 s each on 4 vCPUs (AMD EPYC).", "ωB97X-D3(BJ) relaxations and vibrations, and single points in four functionals, in PySCF, 3 runs (5 to 8 atoms): 165 to 576 s each on 8 vCPUs (AMD EPYC).", "ωB97X-D3(BJ) relaxations and vibrations, and single points in four functionals, in PySCF (8 atoms): 750 s on 16 vCPUs (AMD EPYC).", "search for a reaction's path, with the learned potential OrbMol-v2, 2 runs (13 atoms): 179 to 565 s each on 16 vCPUs (AMD EPYC, Intel Xeon).", "ωB97X-D3(BJ) saddle search and vibrations, and single points in four functionals, in PySCF (13 atoms): 8,654 s on 32 vCPUs (AMD EPYC).", "CCSD(T) in a triple-zeta basis, and MP2 in that and a quadruple-zeta one, in PySCF, 2 runs (5 atoms): 267 to 796 s each on 8 vCPUs (AMD EPYC).", "CCSD(T) in a triple-zeta basis, and MP2 in that and a quadruple-zeta one, in PySCF, 2 runs (8 atoms): 1,452 to 3,083 s each on 16 vCPUs (AMD EPYC)."]}